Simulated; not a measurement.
{"property": "binding of a point defect to a dislocation", "host": "Rh", "host_structure": "fcc", "dislocation": "1/2⟨110⟩ edge dislocation", "burgers_vector": "1/2⟨110⟩, 2.67 Å long", "line": "⟨112⟩", "glide_plane": "{111}", "defect": "P in place of Rh", "series": ["Substitutes for Rh, and its vacancy, at the 1/2⟨110⟩ edge dislocation in Rh, by defect", "P in place of Rh at the dislocations of Rh, by dislocation", "Substitutional P at the 1/2⟨110⟩ edge dislocation in fcc elements, by host"], "definition": "The defect's energy in the perfect crystal less that at its best place found at the core, each over the same cell without it, so that a positive value means attraction. The defect is defined by the atoms added and removed, and may take any shape.", "cell": "A periodic cell of 744 atoms, 9.3 Å long along the line, has two straight dislocations of opposite sign. Each lies 24 Å from the nearest other, and the cell was strained to cancel its mean normal stresses across the line, which leaves shear stresses of up to 1.4 GPa. Like dislocations repeat every 42 Å on a glide plane, which makes a split or spread core narrower than a lone one. One dislocation takes the defect.", "method": "Plane-wave PAW DFT in our DFT code, at 0 K, with no vibrations or spin–orbit coupling. Every run has a cutoff of 330 eV (the middle of its fade, and below the program's default for many elements), with our DFT code's larger frozen core for Rh, and Gaussian smearing of 0.25 eV. PBEsol relaxed the structures, at its own lattice. The values in r²SCAN and RPBE are single points on those, scaled to each one's own volume. Each supercell's energy follows our DFT code's search for lower electronic states, magnetic ones included. The reference is a perfect supercell of 288 atoms with the same length along the line. Forces are under 0.02 eV/Å, with the atoms over 11 Å across the line from the defect held, on a 1×1×2 k-mesh that is shifted by a quarter step. Half-shifted meshes of 2×2×7 and 3×3×7 in the two cells, run from the same moments with no new search, change PBEsol's binding by +0.05 eV, which is added to each method's value. They also decide between places within 0.08 eV.", "search": "At the core the learned potential PET-MAD made 47 relaxations, from unlike sites and from random leaps. DFT relaxed 6 structures: the lowest of those and some sites picked for their strain or bonding. The perfect crystal was searched likewise, with 1 in DFT.", "known_errors": "This kind of calculation narrowly missed its check against measurements. r²SCAN gave 9 of 13 bindings within a factor of 1.5 (median error 18%), while H in Al, N in Fe, O in Ta and Ag in Al were 36 to 70% too weak. Differences between like cases had 13 of 16 signs right, but a median error of 53%, where 50% was allowed. That covers only the hosts Al, Fe, Ni, Cu, Ag, Ta and W. In a test with embedded-atom potentials, this cell bound a vacancy 16% more strongly in Al and 26% more strongly in Cu than a cell over twice as wide. In 5 DFT repeats, a line at least half as long again changed the binding by 0.015 eV (3%) on average. In 11 random cases, a search twice as wide and from another seed changed none by over 0.03 eV (3%). On nine bindings in Al, Cu, Mo and W, eight of them in smaller cells, r²SCAN in VASP differed by 0.012 eV (2%) on average, and by at most 0.035 eV (9%). On 27 in Al, Nb and Ta it differed by 0.029 eV (4%) on average, and most for Fe, whose moments differed too: by 0.12 eV (14%) in Ta, and by 0.23 eV in Nb, where our DFT code found no binding. In 58 tests of r²SCAN, PBEsol and RPBE on small cells, these settings gave forces within 0.5% of those at 600 eV with the default cores.", "binding_energy_eV": {"PBEsol": 1.0, "r²SCAN": 0.98, "RPBE": 0.94}, "agreement": "All find attraction. They span 0.06 eV, or 6% of their mean size.", "by_place": {"about": "PBEsol's binding at each unlike place that it relaxed, on the relaxations' mesh, plus the finer meshes' change of the best place's binding. So the other rows can be 0.1 eV off.", "columns": ["x from the core's middle (Å)", "y", "the clean site's volume (% over the crystal's)", "nearest atoms", "binding (eV)"], "rows": [[3.9, -0.8, -2.3, "11 Rh at 2.40–2.90 Å", 1.0], [-4.9, -0.8, -2.3, "11 Rh at 2.40–2.86 Å", 0.95], [-4.1, 1.5, 7.6, "6 Rh at 2.30–2.75 Å", 0.64], [-3.7, -3.3, -3.2, "12 Rh at 2.49–2.93 Å", 0.26], [18.4, -0.2, 0.0, "12 Rh at 2.56–2.80 Å", 0.02, "between the dislocations"]]}, "structures_in_PBEsol": {"about": "Of the main states. Atoms are given in Å from the guest, with z along the line, and at the core y normal to {111}. The crystal's nearest neighbours are 2.67 Å apart. A Löwdin charge depends on its basis, and suits only a comparison of the two places.", "clean_core": {"atoms_unlike_the_crystal's_by_common_neighbour_analysis_in_4.63_ang_of_line": {"hcp": 10, "other": 8}}, "at_the_core": {"ang_from_the_core's_middle": 4.0, "side": "the extra half-plane's (compressed)", "clean_site's_Voronoi_volume_percent_over_the_crystal's": -2.3, "nearest_atoms": "11 Rh at 2.40–2.90 Å", "ang_off_its_site": 0.16, "host_atoms_that_moved_over_0.3_bonds": 0, "Lowdin_charge_e": -0.05, "moment_added_to_the_cell_muB": 0.0, "atoms": ["P 0.00 0.00 0.00", "Rh 0.60 2.00 1.18", "Rh -2.41 -0.06 -0.03", "Rh 2.41 -0.01 0.23", "Rh 1.21 -0.09 -2.09", "Rh -0.88 2.05 -1.05", "Rh -1.13 -0.08 2.22", "Rh -1.18 -2.29 -0.64", "Rh -1.27 -0.16 -2.37", "Rh 1.37 -2.30 -0.59", "Rh 0.10 -2.32 1.70", "Rh 1.35 -0.16 2.56", "Rh 2.12 2.19 -1.21", "Rh -2.37 2.13 1.32", "Rh 0.08 -2.33 -2.95", "Rh -2.47 -2.32 1.66", "Rh 2.67 -2.24 1.74"]}, "in_the_perfect_crystal": {"nearest_atoms": "12 Rh at 2.64–2.67 Å", "ang_off_its_site": 0.02, "host_atoms_that_moved_over_0.3_bonds": 0, "Lowdin_charge_e": -0.13, "moment_added_to_the_cell_muB": 0.0, "atoms": ["P 0.00 0.00 0.00", "Rh 1.32 0.00 2.28", "Rh -0.01 -2.16 1.52", "Rh -1.33 0.00 2.28", "Rh 2.65 0.00 -0.02", "Rh 1.32 -2.16 -0.78", "Rh 1.32 2.17 0.75", "Rh -1.33 2.17 0.75", "Rh -1.33 -2.16 -0.78", "Rh -2.66 0.00 -0.01", "Rh 1.32 0.01 -2.31", "Rh 0.00 2.17 -1.55", "Rh -1.33 0.00 -2.31", "Rh 2.67 -2.18 1.53", "Rh 0.00 2.19 3.07", "Rh -2.68 -2.18 1.53", "Rh 2.67 2.19 -1.56", "Rh 0.00 -2.18 -3.10", "Rh -2.68 2.19 -1.56"]}}, "run_times": ["PBEsol relaxation of the host alone in the dipole's cell, with a search for lower electronic states, in our DFT code (744 atoms): 226 s on one H200.", "a search of a defect's sites and shapes, with the learned potential PET-MAD, 2 runs (288 to 744 atoms): 155 to 311 s each on 16 vCPUs (AMD EPYC).", "PBEsol relaxation of the defect in the dipole's cell, with a search for lower electronic states, in our DFT code, 6 runs (744 atoms): 221 to 235 s each on one H100.", "PBEsol single point of the host alone in the dipole's cell, on a finer mesh, in our DFT code (744 atoms): 194 s on one H200.", "PBEsol single point of the defect in the dipole's cell, on a finer mesh, in our DFT code, which lacked memory, which ended unfinished, 2 runs: 3 s each on 32 vCPUs (AMD EPYC).", "PBEsol single point of the host alone in the dipole's cell, on a finer mesh, in our DFT code (744 atoms): 136 s on one H100.", "PBEsol single point of the defect in the dipole's cell, on a finer mesh, in our DFT code, 2 runs (744 atoms): 258 to 259 s each on one H100.", "r²SCAN single point of the defect in the dipole's cell, with a search for lower electronic states, in our DFT code (744 atoms): 392 s on one H100.", "r²SCAN single point of the host alone in the dipole's cell, with a search for lower electronic states, in our DFT code (744 atoms): 344 s on one H200.", "RPBE single point of the defect in the dipole's cell, with a search for lower electronic states, in our DFT code (744 atoms): 208 s on one H100.", "RPBE single point of the host alone in the dipole's cell, with a search for lower electronic states, in our DFT code (744 atoms): 210 s on one H200.", "PBEsol relaxation of the host alone in the perfect supercell, with a search for lower electronic states, in our DFT code (288 atoms): 783 s on 16 vCPUs (AMD EPYC).", "PBEsol relaxation of the defect in the perfect supercell, with a search for lower electronic states, in our DFT code (288 atoms): 32 s on one H100.", "PBEsol single point of the host alone in the perfect supercell, on a finer mesh, in our DFT code (288 atoms): 35 s on one H200.", "PBEsol single point of the defect in the perfect supercell, on a finer mesh, in our DFT code (288 atoms): 31 s on one H100.", "r²SCAN single point of the defect in the perfect supercell, with a search for lower electronic states, in our DFT code (288 atoms): 44 s on one H100.", "r²SCAN single point of the host alone in the perfect supercell, with a search for lower electronic states, in our DFT code (288 atoms): 1,391 s on 16 vCPUs (AMD EPYC).", "RPBE single point of the defect in the perfect supercell, with a search for lower electronic states, in our DFT code (288 atoms): 27 s on one H100.", "RPBE single point of the host alone in the perfect supercell, with a search for lower electronic states, in our DFT code (288 atoms): 789 s on 16 vCPUs (AMD EPYC)."]}